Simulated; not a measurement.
{"formula": "Sr3Lu4O9", "space_group": "R3", "property": "effective masses", "method": {"name": "r²SCAN without spin–orbit coupling or phonons, as the bare bands' conductivity masses, averaged over each edge's carriers at 300 K", "program": "The DFT code and BoltzTraP2 26.3.1", "known_error": "In our tests against HSE06 with spin–orbit coupling, r²SCAN's mean masses were 8% off for the electrons of 12 semiconductors and 13% off for the holes of nine, which were mostly too light."}, "notes": ["A carrier's mass is the harmonic mean over directions.", "The distance to the next band is the least at one k-point, among the states within 0.1 eV of the edge.", "r²SCAN puts lutetium's filled 4f level too high, so it may form the valence top here or mix into it, where a real crystal's doesn't.", "The remaining notes are on the crystal's structure and ground state.", "The gap in r²SCAN is typically 20 to 30% too narrow, by our tests."], "structure": {"cell": {"a": 5.862, "c": 24.71}, "sites": [["Sr", "3a", 0, 0, 0], ["Sr", "3a", 0, 0, 0.1704], ["Sr", "3a", 0, 0, 0.568], ["Lu", "3a", 0, 0, 0.3047], ["Lu", "3a", 0, 0, 0.4296], ["Lu", "3a", 0, 0, 0.743], ["Lu", "3a", 0, 0, 0.8685], ["O", "9b", 0.0218, 0.6133, 0.0351], ["O", "9b", 0.0821, 0.3449, 0.4775], ["O", "9b", 0.0875, 0.7491, 0.9188]], "relaxed_in": "r²SCAN", "starting_structure": "a guess, made by putting other elements into another crystal's structure, and relaxing or resizing it with learned potentials"}, "values": {"electron_mass_mₑ": 0.44, "electron_masses_by_direction_mₑ": {"in the ab plane": 0.47, "along c": 0.39}, "electron_density_of_states_mass_mₑ": 0.43, "effective_density_of_conduction_states_at_300_K_per_cm3": 7.1e+18, "conduction_bottom_at": "Γ", "distance_to_the_next_conduction_band_eV": 1.38, "hole_mass_mₑ": 2.9, "hole_masses_by_direction_mₑ": {"in the ab plane": 6.4, "along c": 1.4}, "hole_density_of_states_mass_mₑ": 4.2, "effective_density_of_valence_states_at_300_K_per_cm3": 2.1e+20, "valence_top_at": "Γ", "distance_to_the_next_valence_band_eV": 0.01}, "ground_state": {"method": "r²SCAN", "program": "dft", "energy_above_hull_meV_per_atom": 53, "magnetic_order": "none"}, "run_times": {"this_property": ["r²SCAN single point with band energies (16 atoms, 49 k-points, bands at 35 k-points): 27 s on 4 vCPUs (Intel Xeon).", "r²SCAN single point with band energies, 5 runs (16 atoms, 49 k-points): from 18 s (bands at 320 k-points) to 40 s (bands at 268 k-points) on 16 vCPUs (AMD EPYC), summing to 2.5 min.", "BoltzTraP2, band interpolation and Boltzmann transport (16 atoms, 6 bands, 654 irreducible k-points): 26 s on 4 vCPUs (AMD EPYC).", "Together these used 44 vCPU-minutes."]}}